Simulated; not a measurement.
{"what": "One Ar atom of 50 eV hits bare α-quartz SiO₂(0001), closed by siloxane bridges, along the normal, as an ion from a plasma would", "aimed_at": "a point 0.1 Å from the highest Si atom", "series": "Other records change one of the energy, the projectile, the angle, the aim and the surface.", "method": "Born–Oppenheimer dynamics on r²SCAN forces from plane-wave PAW DFT in VASP, at a cutoff of 400 eV, with the PAW files Si_GW, O_GW_new, H_GW and Ar_GW, the Γ point, Gaussian smearing of 0.08 eV and no dipole correction. Our script moved the atoms by velocity Verlet, with a varying time step. The slab was relaxed in r²SCAN, to forces of 0.03 eV/Å, and starts at rest, with no thermal or zero-point motion. The Ar arrives as a neutral atom with 50 eV far from the surface, and stands for an ion that has been neutralised on its way in. The atoms at the slab's back are on weak springs, with friction and a mass of at least 16 daltons, so that they take up the shock as a deep solid would. Atoms over 4.8 Å to the side of the first contact have a weaker friction, which takes up what would have spread sideways, unless the projectile has touched them or they're off their sites. Spin-polarised states are tried as atoms come loose. They're also tried every 70 steps while a bond is broken. If a trial's state is lower, and the atom or group that gains the moment is loose, that gets the difference back as motion, having been pulled back by too high a state. Otherwise the difference is lost. Whatever comes clear of the slab is taken out of the cell, and its energy is corrected for the rest of its way by calculating it and the slab apart. The run ends 60 fs after the last atom had 1 eV or was on its way out, or at a limit of time or steps. It goes on for up to 510 fs after the hardest collision while a halogen, or a projectile heavier than He, is driven in and most of the energy is potential, since it may then rebound. If a bond has changed, an atom other than H is over 2 Å from its place, or the slab has gained or lost an atom, it's then relaxed with its back held, which is a sudden quench.", "surface": "The slab was cut from the bulk crystal, with five planes of Si. Its lowest layers are held at the bulk's places, and their cut bonds are capped with OH. Its top was annealed with the learned potential PET-MAD-S 1.6, and r²SCAN+rVV10 then chose among several forms. Its highest filled level lies at its back. The cell is Si₃₅O₇₇H₁₄, over 144 Å², and 7.9 Å thick. Here only 49 atoms count as its back, and the rest are free.", "known_errors": "This is one trajectory, and no yield or mean. The first collision changes smoothly with the aim and the energy, but what leaves and what damage stays can change wholly with a shift of a few tenths of an Å, as a real surface's vibrations would bring. The surface is undamaged, where one under a plasma is soon disordered. The electrons stay in their ground state, so an ion's neutralisation energy and any heating of the electrons are left out. Along the part of its path that lies no more than 1 Å outside the slab, Lindhard and Scharff's formula puts the projectile's loss to them at 0.3 eV (under 1% of its energy), which is only a rough guide for so slow an atom, and ignores the slab's gap, which should lessen it. The usual cells' sizes and frictions were tested with the learned potential NEP89 and a ZBL repulsion, on 780 impacts of Ar at 25 to 75 eV on 13 surfaces, against cells of about 800 to 1,500 atoms, which for the amorphous ones were wider but no deeper. The projectile's fate was the same in 97%, and the energy that it kept differed by a mean 0.4% of the impact's. Where either cell lost an atom off its top, both lost as many in about 70%. The counts of broken bonds differed by 28% of their mean. This sort of impact hasn't been checked against measurements.", "depths": "Depths count down from the host's top, which is the highest atom of its own elements in the slab at rest, outside any loose molecule, and are negative above that. Bonds are judged by distance.", "first_atoms_near_the_line_of_flight_in_r²SCAN": [{"atom": "O", "depth_Å": 0.0, "off_the_line_by_Å": 1.57, "bonded_to": "2 Si", "its_shortest_bond_Å": 1.61, "Bader_charge_e": -1.6}, {"atom": "O", "depth_Å": 0.06, "off_the_line_by_Å": 1.51, "bonded_to": "2 Si", "its_shortest_bond_Å": 1.6, "Bader_charge_e": -1.6}, {"atom": "Si", "depth_Å": 0.63, "off_the_line_by_Å": 0.1, "bonded_to": "4 O", "its_shortest_bond_Å": 1.61, "Bader_charge_e": 3.21}, {"atom": "O", "depth_Å": 0.24, "off_the_line_by_Å": 1.47, "bonded_to": "2 Si", "its_shortest_bond_Å": 1.61, "Bader_charge_e": -1.61}], "outcome_in_r²SCAN": "The Ar is reflected, and keeps 2.58 eV (5.2% of its energy). Nothing else leaves within 379 fs. Once relaxed, atoms of the slab that have moved by over 1 Å: 1 Si and 10 O (the deepest began 2.3 Å beneath the host's top). The furthest move is 2.22 Å. Bonds between its remaining atoms that are broken: 1 Si–O. New ones: 2 Si–O (1.74 to 1.76 Å).", "the_trajectory_in_r²SCAN": {"fs": 379, "steps": 181, "the_projectile's_greatest_depth_Å": -0.45, "its_closest_approaches_Å": {"O": 1.8, "Si": 1.35}, "what_came_clear": [{"what": "Ar", "through": "the top", "clear_after_fs": 84, "kinetic_energy_far_away_eV": 2.58, "degrees_from_the_normal": 23, "turned_by_degrees": 157, "cost_of_the_rest_of_its_way_when_taken_out_eV": 0.03}], "greatest_kinetic_energy_of_one_of_the_slab's_atoms_eV": {"Si": {"in_the_trajectory": 14.68, "from_a_head-on_collision_of_two_free_atoms": 48.48}, "O": {"in_the_trajectory": 16.43, "from_a_head-on_collision_of_two_free_atoms": 40.84}}, "where_the_energy_is_at_the_end_eV": {"the_motion_of_all_that_left": 2.58, "the_motion_of_all_that_stayed": 7.89, "potential_energy": 13.4, "taken_up_by_friction": 26.87, "lost_by_the_total's_error": -0.74}, "some_steps": {"columns": ["fs", "the projectile's depth, Å", "its kinetic energy, eV", "its nearest atom, Å", "the slab's kinetic energy, eV", "the potential energy, eV"], "rows": [[0.8, -3.12, 50.02, "O 3.49", 0.0, -0.03], [5.0, -2.47, 49.85, "O 2.93", 0.0, 0.12], [9.2, -1.82, 48.37, "O 2.41", 0.01, 1.56], [13.6, -1.18, 40.76, "Si 1.82", 0.41, 8.71], [18.9, -0.58, 9.52, "Si 1.35", 10.68, 29.92], [20.1, -0.51, 4.12, "Si 1.38", 16.86, 28.94], [44.2, -0.93, 2.46, "Si 2.91", 20.62, 26.63], [63.8, -1.57, 2.62, "O 3.40", 17.57, 28.23], [81.6, -2.16, 2.61, "O 3.71", 17.95, 25.82], [123.7, null, null, null, 17.64, 21.52], [373.7, null, null, null, 9.07, 12.48]]}}, "the_hardest_collision": {"about": "The step with the greatest force on the projectile, before anything had left. Its potential energy counts from the slab at rest and the projectile far away, and is a single point in each method on r²SCAN's structures.", "fs": 18.9, "depth_Å": -0.58, "nearest_atom": "Si", "distance_Å": 1.35, "r²SCAN_force_eV_per_Å": 90.0, "the_projectile's_kinetic_energy_eV": 9.52, "potential_energy_eV": {"r²SCAN": 29.93, "r²SCAN+rVV10": 29.77, "PBEsol": 28.97, "RPBE": 30.7, "HSE06": 29.8}, "the_methods'_spread": "1.73 eV, which is 3% of the impact's energy"}, "afterwards": {"about": "The slab was relaxed in r²SCAN to forces of 0.04 eV/Å, which can leave a few tenths of an eV of strain. The lasting energy is that of this slab, and of each atom or group that was taken out, relaxed and at rest, over the untouched slab's and the free projectile's. The other methods' are single points on r²SCAN's structures.", "lasting_energy_eV (negative is downhill)": {"r²SCAN": 4.06, "r²SCAN+rVV10": 4.02, "PBEsol": 3.77, "RPBE": 3.99}, "methods_on_its_sign": "they agree", "starting_places_with_no_like_atom_within_1_Å": "1 Si and 10 O", "the_furthest_moves_of_over_1_Å": ["O from -1.55 0.26 0.00 to -1.33 -0.66 -2.01", "O from -0.23 -0.13 -2.25 to 1.14 -0.86 -2.95", "O from 0.95 1.12 -0.24 to 0.04 1.29 -1.59", "O from 1.86 -3.66 -0.24 to 0.43 -3.40 0.36", "O from 2.13 3.45 0.00 to 2.25 1.91 -0.30", "O from -4.16 0.15 -0.06 to -3.05 0.83 -0.43", "O from 4.62 4.31 -0.24 to 3.33 4.25 -0.21", "Si from -0.09 -0.03 -0.63 to 0.30 -0.28 -1.73", "O from -0.63 -4.52 0.00 to -0.89 -5.63 0.26", "O from -6.15 1.85 0.00 to -5.65 0.87 0.13"]}, "starting_structure": {"about": "36 atoms at and beneath the first contact, relaxed in r²SCAN. All places are in Cartesian Å, with x and y from the aim, and z from the host's top. The line of flight crosses x = y = 0 at z = -0.63.", "cell": [[6.439, 11.153, 0.0], [-12.878, 0.0, 0.0], [0.0, 0.0, 21.9]], "r²SCAN_gap_on_these_k-points_eV": 6.5, "atoms": ["O -1.55 0.26 0.00", "O 3.05 -1.33 0.00", "O 2.13 3.45 0.00", "O -0.63 -4.52 0.00", "O 0.44 -1.45 -0.06", "O -0.49 3.33 -0.06", "O -4.16 0.15 -0.06", "O 4.11 1.74 -0.06", "O 0.95 1.12 -0.24", "O -2.74 -2.06 -0.24", "O 1.86 -3.66 -0.24", "O -3.65 2.72 -0.24", "Si -0.09 -0.03 -0.63", "Si 3.59 3.15 -0.63", "Si -1.01 4.75 -0.63", "Si -4.69 1.56 -0.63", "Si -3.78 -3.22 -0.63", "Si 1.78 -2.10 -0.64", "Si 0.86 2.68 -0.64", "Si -2.82 -0.50 -0.64", "Si 4.51 -1.63 -0.64", "Si 0.83 -4.81 -0.63", "O -0.23 -0.13 -2.25", "O 3.45 3.06 -2.25", "O -1.14 4.65 -2.25", "O 4.37 -1.72 -2.25", "O 1.82 -1.94 -2.27", "O -2.78 -0.34 -2.27", "O 0.90 2.85 -2.27", "Si -1.48 -0.44 -3.23", "Si 2.20 2.74 -3.23", "Si 3.12 -2.04 -3.23", "O -1.49 -1.93 -3.86", "O 2.19 1.26 -3.86", "O -2.41 2.85 -3.86", "O -1.39 0.56 -4.49"]}, "run_times": ["r²SCAN relaxation in VASP (126 atoms): 1,041 s on 32 vCPUs (AMD EPYC).", "single points of a free atom or molecule in VASP, in several spin states (r²SCAN) (1 atoms): 32 s on 16 vCPUs (AMD EPYC).", "a leg of a r²SCAN trajectory in VASP, 2 runs (127 atoms): 2,334 to 7,251 s each on 32 vCPUs (AMD EPYC).", "r²SCAN relaxation in VASP, after an impact (126 atoms): 1,185 s on 32 vCPUs (AMD EPYC).", "single points in VASP (r²SCAN, r²SCAN+rVV10, PBEsol, RPBE), 3 runs (126 to 127 atoms): 236 to 243 s each on 32 vCPUs (AMD EPYC).", "single points of a free atom or molecule in VASP, in several spin states (r²SCAN, r²SCAN+rVV10, PBEsol, RPBE) (1 atoms): 54 s on 16 vCPUs (AMD EPYC).", "r²SCAN single point in VASP, with Bader's charges by critic2 (126 atoms): 209 s on 32 vCPUs (Intel Xeon).", "single points in VASP (r²SCAN, HSE06), 2 runs (126 to 127 atoms): 592 to 702 s each on 32 vCPUs (AMD EPYC, Intel Xeon).", "single points of a free atom or molecule in VASP, in several spin states (r²SCAN, HSE06) (1 atoms): 52 s on 16 vCPUs (AMD EPYC)."]}